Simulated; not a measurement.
{"property": "energy of slip along a plane", "host": "Zn", "host_structure": "hcp", "slip": "slip by 1/3[-1 2 -1 0] on (1 0 -1 1)", "series": ["The slip by 1/3[-1 2 -1 0] on (1 0 -1 1) in hcp crystals", "Slip in hcp Zn"], "definition": "It's the generalised stacking-fault energy: the excess over the perfect crystal, for each unit of area, as the crystal above a plane slips on that below. Its highest value is the unstable fault energy, and isn't a dislocation's Peierls barrier. On the straight path the atoms and the cell relax only along the normal. Its second half mirrors its first. On the free path they also relax sideways, at right angles to the vector. No atom relaxes along the vector, and the plane keeps its smallest cell, so a lower route may exist.", "method": "r²SCAN, with plane waves and PAW, in a leaning periodic cell of 22 atoms with no vacuum, and one slip plane in its 23 Å. The learned potential PET-MAD mapped 99 shifts, up to 0.9 Å to either side of the straight path. Its lowest route gave the free path's starts. The plane waves faded out smoothly about a cutoff of 360 eV, with Gaussian smearing of 0.2 eV, and energies are taken to zero width. It was relaxed on 21×10×3 (generalised) k-points, and its energy is on 31×15×4 (generalised). The DFT code's search for lower electronic states ran on each final structure, and included magnetic ones. PBEsol, RPBE and LDA repeated the highest points as single points on r²SCAN's structures, at 300, 300 and 300 eV. The structures were scaled by 0.995 for PBEsol, 1.032 for RPBE and 0.981 for LDA, which brings the pure host to that functional's own volume. There is no spin–orbit coupling, and no vibration or temperature. Neighbours are listed out to 3.18 Å, or to 1.22 times the nearest one's distance if that is more.", "known_errors": "The energy of slip hasn't been checked against measurements. Cells half as long again moved six curves' tops by 0.3% on average. A search on a wider grid, with about four times the points, found no lower unbroken path for any of 20 curves drawn at random.", "geometry_r2SCAN": {"vector_in_the_printed_cells_ang": [-2.604, 0.0, 0.0], "its_length_ang": 2.604, "gap_between_the_atomic_planes_ang": 1.709}, "straight_path": {"highest_energy_mJ_per_m2": {"r2SCAN": 594, "PBEsol": 562, "RPBE": 383, "LDA": 596}, "agreement": "The methods agree on the sign. They span 213, or 40% of their mean size.", "its_share_of_the_vector": 0.5, "steepest_slope_r2SCAN_GPa": 7.74, "curve_r2SCAN": {"share_of_the_vector": [0.1, 0.2, 0.3, 0.4, 0.5], "energy_mJ_per_m2": [81.4, 267, 451, 559, 594], "restoring_stress_GPa": [5.79, 7.74, 5.69, 2.68, 0.0], "expansion_along_the_normal_ang": [0.02, 0.09, 0.17, 0.22, 0.24], "shortest_distance_across_the_plane_ang": ["Zn–Zn 2.51", "Zn–Zn 2.48", "Zn–Zn 2.48", "Zn–Zn 2.48", "Zn–Zn 2.48"]}, "at_the_highest_point_r2SCAN": {"on_the_coarser_mesh_mJ_per_m2": 600, "nearest_inequivalent_atoms": [{"element": "Zn", "height_ang": -5.42, "neighbours_ang": "2 Zn at 2.604, 2 Zn at 2.609, 2 Zn at 2.618, 1 Zn at 2.863, 5 Zn at 2.887", "bader_charge_e": 0.0}, {"element": "Zn", "height_ang": -5.08, "neighbours_ang": "2 Zn at 2.588, 2 Zn at 2.599, 2 Zn at 2.604, 4 Zn at 2.886, 2 Zn at 2.902", "bader_charge_e": 0.0}, {"element": "Zn", "height_ang": -3.35, "neighbours_ang": "2 Zn at 2.604, 2 Zn at 2.618, 2 Zn at 2.630, 1 Zn at 2.821, 3 Zn at 2.882, 2 Zn at 2.902", "bader_charge_e": 0.0}, {"element": "Zn", "height_ang": -3.05, "neighbours_ang": "2 Zn at 2.578, 2 Zn at 2.588, 2 Zn at 2.604, 1 Zn at 2.863, 3 Zn at 2.882, 2 Zn at 2.934", "bader_charge_e": -0.01}, {"element": "Zn", "height_ang": -1.27, "neighbours_ang": "1 Zn at 2.485, 2 Zn at 2.604, 2 Zn at 2.630, 3 Zn at 2.876, 2 Zn at 2.934", "bader_charge_e": 0.04}, {"element": "Zn", "height_ang": -1.04, "neighbours_ang": "1 Zn at 2.485, 2 Zn at 2.578, 2 Zn at 2.604, 1 Zn at 2.821, 1 Zn at 2.830, 3 Zn at 2.876", "bader_charge_e": -0.03}], "cell_ang": [[2.604, 0.0, 0.0], [1.302, 5.421, 0.0], [0.0, -0.521, 22.8]], "atoms_ang": ["Zn 1.302 2.685 0.722", "Zn 2.604 0.130 1.065", "Zn 2.604 3.623 2.771", "Zn 1.302 1.069 3.117", "Zn 1.302 4.561 4.827", "Zn 2.604 2.007 5.161", "Zn 1.302 0.078 6.895", "Zn 1.302 2.945 7.191", "Zn 2.604 1.017 8.979", "Zn 2.604 3.884 9.208", "Zn 2.604 1.955 11.279", "Zn 2.604 4.822 11.509", "Zn 1.302 2.893 13.296", "Zn 2.604 0.339 13.592", "Zn 2.604 3.832 15.326", "Zn 1.302 1.277 15.660", "Zn 1.302 4.770 17.371", "Zn 2.604 2.216 17.717", "Zn 1.302 0.287 19.422", "Zn 1.302 3.154 19.765", "Zn 2.604 1.225 21.473", "Zn 2.604 4.092 21.814"]}}, "free_path": {"highest_energy_mJ_per_m2": {"r2SCAN": 511, "PBEsol": 479, "RPBE": 338, "LDA": 508}, "agreement": "The methods agree on the sign. They span 173, or 38% of their mean size.", "its_share_of_the_vector": 0.5, "curve_r2SCAN": {"share_of_the_vector": [0.1, 0.2, 0.3, 0.4, 0.5, 0.6, 0.7, 0.8, 0.9], "energy_mJ_per_m2": [79.7, 254, 412, 491, 511, 491, 412, 253, 79.8], "restoring_stress_GPa": [5.61, 6.97, 4.55, 1.69, 0.0, -1.69, -4.55, -6.92, -5.6], "expansion_along_the_normal_ang": [0.02, 0.06, 0.1, 0.13, 0.14, 0.13, 0.1, 0.06, 0.02], "move_to_the_side_ang": [-0.09, -0.2, -0.31, -0.36, -0.38, -0.36, -0.31, -0.19, -0.08], "shortest_distance_across_the_plane_ang": ["Zn–Zn 2.52", "Zn–Zn 2.51", "Zn–Zn 2.54", "Zn–Zn 2.56", "Zn–Zn 2.57", "Zn–Zn 2.56", "Zn–Zn 2.54", "Zn–Zn 2.52", "Zn–Zn 2.52"]}, "at_the_highest_point_r2SCAN": {"on_the_coarser_mesh_mJ_per_m2": 515, "nearest_inequivalent_atoms": [{"element": "Zn", "height_ang": -3.29, "neighbours_ang": "2 Zn at 2.604, 2 Zn at 2.617, 2 Zn at 2.661, 1 Zn at 2.786, 1 Zn at 2.796, 2 Zn at 2.904, 2 Zn at 2.961", "bader_charge_e": 0.01}, {"element": "Zn", "height_ang": -2.99, "neighbours_ang": "2 Zn at 2.561, 2 Zn at 2.583, 2 Zn at 2.604, 1 Zn at 2.796, 1 Zn at 2.911, 2 Zn at 2.961, 2 Zn at 2.966", "bader_charge_e": 0.0}, {"element": "Zn", "height_ang": -1.14, "neighbours_ang": "1 Zn at 2.566, 2 Zn at 2.604, 2 Zn at 2.661, 2 Zn at 2.809, 2 Zn at 2.848, 1 Zn at 2.937, 2 Zn at 2.966", "bader_charge_e": 0.04}, {"element": "Zn", "height_ang": -1.03, "neighbours_ang": "2 Zn at 2.561, 1 Zn at 2.566, 1 Zn at 2.586, 2 Zn at 2.604, 1 Zn at 2.786, 2 Zn at 2.809, 1 Zn at 2.937", "bader_charge_e": -0.05}, {"element": "Zn", "height_ang": 1.14, "neighbours_ang": "1 Zn at 2.566, 2 Zn at 2.604, 2 Zn at 2.660, 2 Zn at 2.809, 2 Zn at 2.848, 1 Zn at 2.937, 2 Zn at 2.973", "bader_charge_e": 0.04}, {"element": "Zn", "height_ang": 3.29, "neighbours_ang": "2 Zn at 2.604, 2 Zn at 2.618, 2 Zn at 2.660, 1 Zn at 2.790, 1 Zn at 2.797, 2 Zn at 2.902, 2 Zn at 2.959", "bader_charge_e": 0.01}], "cell_ang": [[2.604, 0.0, 0.0], [1.302, 5.421, 0.0], [0.0, -0.143, 22.702]], "atoms_ang": ["Zn 1.302 2.676 0.782", "Zn 2.604 0.117 1.119", "Zn 2.604 3.631 2.827", "Zn 1.302 1.065 3.166", "Zn 1.302 4.560 4.893", "Zn 2.604 2.003 5.205", "Zn 1.302 0.087 6.956", "Zn 1.302 2.867 7.261", "Zn 2.604 0.948 9.111", "Zn 2.604 3.883 9.219", "Zn 2.604 2.320 11.279", "Zn 2.604 5.255 11.386", "Zn 1.302 3.329 13.239", "Zn 2.604 0.689 13.542", "Zn 2.604 4.198 15.294", "Zn 1.302 1.640 15.605", "Zn 1.302 5.135 17.333", "Zn 2.604 2.569 17.671", "Zn 1.302 0.662 19.380", "Zn 1.302 3.524 19.717", "Zn 2.604 1.594 21.434", "Zn 2.604 4.463 21.767"]}}, "perfect_crystal_r2SCAN": {"space_group": "P6_3/mmc (194)", "unstrained_cell_to_which_the_indices_refer": {"a_ang": 2.604, "b_ang": 2.604, "c_ang": 4.93, "alpha": 90.0, "beta": 90.0, "gamma": 120.0}, "bulk_modulus_at_fixed_shape_and_sites_GPa": 91, "atoms": [{"element": "Zn", "neighbours_ang": "6 Zn at 2.604, 6 Zn at 2.887", "bader_charge_e": 0.0}]}, "run_times": ["r²SCAN relaxation of the perfect crystal, in the DFT code (2 atoms): 13 s on 8 vCPUs (AMD EPYC).", "a search of paths of slip on the learned potential PET-MAD (12 atoms): 29 s on 16 vCPUs (AMD EPYC).", "r²SCAN single points of the perfect crystal, in the DFT code (22 atoms): 555 s on 8 vCPUs (AMD EPYC 9755).", "r²SCAN relaxations and single points along a slip, in the DFT code, 7 runs (22 atoms): 436 to 1,840 s each on 16 vCPUs (AMD EPYC 9755, Intel Xeon 6975P-C).", "r²SCAN relaxations and single points along a slip, in the DFT code, in which at least one calculation stopped for want of memory, 8 runs (22 atoms): 1,223 to 2,561 s each on 16 vCPUs (AMD EPYC 9755, Intel Xeon 6975P-C, Intel Xeon Platinum 8259CL).", "PBEsol search for the perfect crystal's volume, in the DFT code (2 atoms): 23 s on 8 vCPUs (Intel Xeon).", "PBEsol single points on r²SCAN's structures, in the DFT code (22 atoms): 1,489 s on 16 vCPUs (Intel Xeon Platinum 8488C).", "RPBE search for the perfect crystal's volume, in the DFT code (2 atoms): 33 s on 8 vCPUs (Intel Xeon).", "RPBE single points on r²SCAN's structures, in the DFT code (22 atoms): 1,748 s on 16 vCPUs (Intel Xeon Platinum 8259CL).", "LDA search for the perfect crystal's volume, in the DFT code (2 atoms): 23 s on 8 vCPUs (Intel Xeon).", "LDA single points on r²SCAN's structures, in the DFT code (22 atoms): 622 s on 16 vCPUs (AMD EPYC 9755)."]}